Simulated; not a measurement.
{"material": "Fd-3m LiGa(110) on Fm-3m MgO(100)", "family": "metals on semiconductors and insulators", "design": {"substrate": "MgO", "film": "LiGa", "fit": 1}, "method": "One abrupt interface between two stoichiometric slabs in vacuum, at 0 K, with the film strained to the substrate. Indices are on the axes of each space group's standard setting. Each crystal was relaxed beforehand in r²SCAN+rVV10 in VASP. The learned potential PET-MAD ranked its faces and endings, and with D3 chose the arrangement, and but for magnetic metals and some other magnets set the film's thinning and inner displacements and each slab's far face, which DFT holds as they are. r²SCAN+rVV10 in our DFT code (PAW, 480 eV, dipole correction) relaxed up to 6 Å on each side of the interface, and the same atoms of each slab alone, for up to three pairs of endings. The values are those of the pair with the highest work of separation less the cost of its two cuts, which is the potential's less what the bare slabs gain in DFT. Band edges are those of the unstrained bulk crystals in HSE06, plus any spin–orbit shift from r²SCAN in VASP, lined up by the atoms' potentials in each slab's middle, and followed to the interface along any field there.", "check_against_measurements": {"summary": "The barriers were compared with published measurements on 249 pairs, whatever face was measured and with a pair's two barriers related by its measured gap, and were 0.45 eV off for electrons and 0.53 for holes (root mean square), with the largest misses on wide gaps. Their differences between two substrates under one metal beat predicting none, though for electrons only narrowly without the gaps of over 5 eV, but those between two metals on one substrate didn't: they were 0.44 eV off against 0.38, though 70% of those measured at 0.2 eV or more had the right sign. The works were compared with those of 62 pairs, mostly from liquid drops on ceramics or glass and then raised by 28% (the median by which the solid metals' calculated surface energies exceed their liquids' measured surface tensions), and were 0.76 J/m² too high on average, most of all on nitrides, SiC and diamond, and their differences were worse than predicting none (1.04 against 0.54 J/m²). The dipole is unchecked. Where two metals' barriers were calculated to differ by 0.65 eV or more, the measured difference was typically a third of that, so a ranking of metals is the calculation's, and may not hold in real contacts. The 25 electron barriers that were calculated at 0.6 eV or less, with 1.5 eV or more for holes, were 0.5 eV too low on average. About a fifth of the library was added after this comparison: most of its magnets, ordered alloys and semimetals, every crystal of over 24 atoms, and those with Pr, Nd or a noble gas. Eleven electron barriers with those metals, seven of them Cr's, were then 0.77 eV off, or 0.43 without Cr on BN, which was 2.2 eV too low. Three more were stopped unfinished.", "properties": {"electron barrier": {"bar": "missed, with an error in a change of substrate of 0.63 eV, against a bar of 0.40 and 1.31 for predicting no change", "least_change_taken_as_resolved": "0.65 eV"}, "hole barrier": {"bar": "missed, with an error in a change of substrate of 0.80 eV, against a bar of 0.40 and 1.71 for predicting no change", "least_change_taken_as_resolved": "0.8 eV"}}, "failed": {"a barrier's change between two metals on one substrate": "an error of 0.44 eV, against a bar of 0.40 and 0.38 for predicting no change", "work of separation": "an error in a change of 1.04 J/m², against a bar of 0.45 and 0.54 for predicting no change"}}, "known_limit": "Against measurements of liquid metals on crystals with a gap, this method's works of separation did worse than predicting no change. They are those of ideal, clean faces, and can be many times the measured ones, above all on diamond, SiC and nitrides. Our DFT code often warns that a k-mesh, which is shifted off Γ, lacks the crystal's symmetry. For 107 bulk crystals with that warning, the HSE06 gaps were within 0.1 eV of VASP's. Its effect on the slabs is untested.", "warnings": ["Nothing tests how far the two crystals would react in time, or whether this interface could be grown. Other faces, endings or oxygen contents can give very different values."], "caution": "Some of these results are doubtful; see the notes after them.", "substrate": {"formula": "MgO", "space_group": "Fm-3m", "lattice_lengths_A": [4.185, 4.185, 4.185], "face": "(100)", "cells_in_the_ending": 1, "outer_planes_before_relaxing": "MgO, MgO at 2.1 Å", "on_the_relaxed_bare_face": "each element's outermost atom lies at a depth of 0.0 Å for O and 0.0 Å for Mg", "hse06_gap_eV": 6.69, "r2scan_rvv10_gap_without_spin_orbit_coupling_eV": 5.78, "spin_orbit_coupling_included": false, "bare_ionisation_energy_eV": 6.3, "bare_electron_affinity_eV": -0.39}, "film": {"formula": "LiGa", "space_group": "Fd-3m", "lattice_lengths_A": [6.139, 6.139, 6.139], "face": "(110)", "cells_in_the_ending": 1, "outer_planes_before_relaxing": "Li₂Ga₂, Li₂Ga₂ at 2.2 Å", "on_the_relaxed_bare_face": "each element's outermost atom lies at a depth of 0.0 Å for Li and 0.4 Å for Ga", "note": "The lattice lengths are the unstrained crystal's, and the bare levels the strained film's.", "bare_work_function_eV": 4.09}, "fit": "2 cells of LiGa(110) on 6 of MgO(100), with [001] along [011], in 52.5 Å² and 156 atoms; the film is strained by +2.2% and −3.6% in the plane and +1.4% along its normal", "values": {"electron_barrier_eV": 3.34, "hole_barrier_eV": 3.35, "work_of_separation_J_per_m2": 0.59, "shortest_distance_across_A": 1.94, "interface_dipole_eV": 1.14}, "standard_errors": {}, "definitions": {"electron_barrier_eV": "The substrate's conduction edge less the Fermi level.", "hole_barrier_eV": "The Fermi level less the substrate's valence edge.", "work_of_separation_J_per_m2": "The energy to part the interface into two relaxed slabs, with the film still strained.", "shortest_distance_across_A": "The shortest distance between an atom of the substrate and one of the film.", "interface_dipole_eV": "How far joining raises the film's levels against the substrate's, from where a common vacuum level puts them."}, "search": ["the learned potential PET-MAD, with D3's dispersion, relaxed 32 placings, and has a work of separation of 0.67 J/m² for this one", "MgO ends, before relaxing and in one cell of its face, in MgO, MgO at 2.1 Å", "LiGa ends, before relaxing and in one cell of its face, in Li₂Ga₂, Li₂Ga₂ at 2.2 Å"], "other_endings": [], "bonding": "shortest distance across 1.94 Å (Li–O, the film's atom first); contacts within 1.17 times their covalent radii and 0.7 Å of both atoms' shortest: Li–O 3.8 per nm² at 1.94 Å", "structure": {"cell_A": [[5.918, 0.0, 0.0], [0.0, 8.877, 0.0], [0.0, 0.0, 44.8]], "symbols": "Mg O Mg O Mg O Mg O Mg O Mg O Mg O Mg O Mg O Mg O Mg O Mg O Mg O Mg O Mg O Mg O Mg O Mg O Mg O Mg O Mg O Mg O Mg O Mg O Mg O Mg O Mg O Mg O Mg O Mg O Mg O Mg O Mg O Mg O Mg O Mg O Mg O Mg O Mg O Mg O Mg O Mg O Mg O Mg O Mg O Mg O Mg O Mg O Mg O Mg O Mg O Mg O Mg O Mg O Li Li Ga Ga Li Li Ga Ga Li Li Ga Ga Li Li Ga Ga Li Li Ga Ga Li Li Ga Ga Li Li Ga Ga Li Li Ga Ga Li Li Ga Ga Li Li Ga Ga Li Li Ga Ga Li Li Ga Ga", "substrate_atoms": 108, "positions_from_the_learned_potential_A": [[5.92, 8.88, 6.78], [1.48, 1.48, 6.77], [1.48, 1.48, 8.87], [5.92, 8.88, 8.89], [2.96, 2.96, 10.97], [1.48, 1.48, 10.98], [1.48, 1.48, 13.07], [0.0, 2.96, 13.07], [0.0, 0.0, 15.16], [1.48, 1.48, 15.16], [1.48, 1.48, 17.25], [2.96, 0.0, 17.25], [5.91, 0.0, 19.35], [1.48, 1.48, 19.34], [1.48, 1.48, 21.44], [5.91, 0.0, 21.42], [0.04, 8.83, 23.53], [1.48, 1.48, 23.47], [5.92, 2.96, 6.78], [1.48, 4.44, 6.77], [1.48, 4.44, 8.87], [5.92, 2.96, 8.89], [2.96, 5.92, 10.97], [1.48, 4.44, 10.98], [1.48, 4.44, 13.07], [0.0, 5.92, 13.07], [0.0, 2.96, 15.16], [1.48, 4.44, 15.16], [1.48, 4.44, 17.25], [2.96, 2.96, 17.25], [5.91, 2.96, 19.36], [1.48, 4.43, 19.33], [1.48, 4.43, 21.44], [5.9, 2.96, 21.44], [0.04, 2.96, 23.64], [1.48, 4.44, 23.47], [5.92, 5.92, 6.78], [1.48, 7.4, 6.77], [1.48, 7.4, 8.87], [5.92, 5.92, 8.89], [2.96, 8.88, 10.97], [1.48, 7.4, 10.98], [1.48, 7.4, 13.07], [0.0, 8.88, 13.07], [0.0, 5.92, 15.16], [1.48, 7.4, 15.16], [1.48, 7.4, 17.25], [2.96, 5.92, 17.25], [5.91, 5.92, 19.35], [1.48, 7.4, 19.33], [1.49, 7.4, 21.42], [5.91, 5.91, 21.41], [0.04, 5.96, 23.52], [1.49, 7.4, 23.44], [2.96, 8.88, 6.78], [4.44, 1.48, 6.77], [4.44, 1.48, 8.87], [2.96, 8.88, 8.89], [5.92, 2.96, 10.97], [4.44, 1.48, 10.98], [4.44, 1.48, 13.07], [2.96, 2.96, 13.07], [2.96, 0.0, 15.16], [4.44, 1.48, 15.16], [4.44, 1.48, 17.25], [5.92, 8.88, 17.25], [2.96, 0.01, 19.35], [4.44, 1.48, 19.33], [4.44, 1.48, 21.47], [2.97, 0.01, 21.42], [2.93, 8.86, 23.56], [4.45, 1.45, 23.67], [2.96, 2.96, 6.78], [4.44, 4.44, 6.77], [4.44, 4.44, 8.87], [2.96, 2.96, 8.89], [5.92, 5.92, 10.97], [4.44, 4.44, 10.98], [4.44, 4.44, 13.07], [2.96, 5.92, 13.07], [2.96, 2.96, 15.16], [4.44, 4.44, 15.16], [4.44, 4.44, 17.25], [5.92, 2.96, 17.25], [2.97, 2.96, 19.36], [4.44, 4.44, 19.33], [4.44, 4.44, 21.47], [2.98, 2.96, 21.45], [2.92, 2.96, 23.57], [4.45, 4.47, 23.66], [2.96, 5.92, 6.78], [4.44, 7.4, 6.77], [4.44, 7.4, 8.87], [2.96, 5.92, 8.89], [5.92, 8.88, 10.97], [4.44, 7.4, 10.98], [4.44, 7.4, 13.07], [2.96, 8.88, 13.07], [2.96, 5.92, 15.16], [4.44, 7.4, 15.16], [4.44, 7.4, 17.25], [5.92, 5.92, 17.25], [2.96, 5.91, 19.35], [4.44, 7.4, 19.33], [4.43, 7.4, 21.44], [2.97, 5.91, 21.42], [2.93, 5.93, 23.56], [4.43, 7.4, 23.5], [1.75, 7.41, 38.02], [0.12, 0.75, 38.03], [3.22, 0.75, 37.76], [4.58, 7.41, 37.77], [4.67, 0.75, 35.56], [3.13, 7.41, 35.57], [0.21, 7.41, 35.59], [1.66, 0.75, 35.59], [1.67, 7.41, 33.37], [0.2, 0.75, 33.37], [3.15, 0.75, 33.35], [4.64, 7.41, 33.35], [4.66, 0.75, 31.03], [3.15, 7.42, 31.16], [0.19, 7.42, 31.17], [1.66, 0.76, 31.11], [1.69, 7.42, 28.97], [0.1, 0.76, 28.54], [3.15, 0.75, 28.85], [4.66, 7.42, 28.96], [4.58, 1.18, 25.61], [3.28, 7.41, 26.65], [0.28, 7.42, 26.74], [1.75, 0.76, 26.52], [1.75, 2.97, 38.02], [0.12, 5.19, 38.03], [3.22, 5.19, 37.76], [4.58, 2.97, 37.77], [4.67, 5.19, 35.56], [3.13, 2.97, 35.57], [0.21, 2.97, 35.59], [1.66, 5.19, 35.59], [1.67, 2.97, 33.37], [0.2, 5.19, 33.37], [3.15, 5.19, 33.35], [4.64, 2.97, 33.35], [4.67, 5.2, 31.03], [3.15, 2.98, 31.17], [0.18, 2.98, 31.21], [1.66, 5.2, 31.11], [1.62, 2.98, 29.07], [0.09, 5.21, 28.53], [3.16, 5.21, 28.85], [4.67, 2.98, 29.01], [4.58, 4.75, 25.61], [3.08, 2.98, 26.99], [0.25, 2.98, 26.8], [1.75, 5.2, 26.52]], "relaxed_positions_A": [[5.92, 8.88, 6.78], [1.48, 1.48, 6.77], [1.48, 1.48, 8.87], [5.92, 8.88, 8.89], [2.96, 2.96, 10.97], [1.48, 1.48, 10.98], [1.48, 1.48, 13.07], [0.0, 2.96, 13.07], [0.0, 0.0, 15.16], [1.48, 1.48, 15.16], [1.48, 1.48, 17.25], [2.96, 0.0, 17.25], [5.91, 0.0, 19.35], [1.48, 1.48, 19.36], [1.48, 1.48, 21.45], [5.91, 0.0, 21.44], [0.04, 8.84, 23.52], [1.48, 1.47, 23.51], [5.92, 2.96, 6.78], [1.48, 4.44, 6.77], [1.48, 4.44, 8.87], [5.92, 2.96, 8.89], [2.96, 5.92, 10.97], [1.48, 4.44, 10.98], [1.48, 4.44, 13.07], [0.0, 5.92, 13.07], [0.0, 2.96, 15.16], [1.48, 4.44, 15.16], [1.48, 4.44, 17.25], [2.96, 2.96, 17.25], [5.91, 2.96, 19.35], [1.48, 4.43, 19.36], [1.48, 4.44, 21.45], [5.9, 2.96, 21.47], [0.04, 2.96, 23.6], [1.48, 4.44, 23.51], [5.92, 5.92, 6.78], [1.48, 7.4, 6.77], [1.48, 7.4, 8.87], [5.92, 5.92, 8.89], [2.96, 8.88, 10.97], [1.48, 7.4, 10.98], [1.48, 7.4, 13.07], [0.0, 8.88, 13.07], [0.0, 5.92, 15.16], [1.48, 7.4, 15.16], [1.48, 7.4, 17.25], [2.96, 5.92, 17.25], [5.91, 5.92, 19.35], [1.48, 7.4, 19.35], [1.49, 7.4, 21.43], [5.91, 5.92, 21.44], [0.04, 5.96, 23.52], [1.48, 7.4, 23.49], [2.96, 8.88, 6.78], [4.44, 1.48, 6.77], [4.44, 1.48, 8.87], [2.96, 8.88, 8.89], [5.92, 2.96, 10.97], [4.44, 1.48, 10.98], [4.44, 1.48, 13.07], [2.96, 2.96, 13.07], [2.96, 0.0, 15.16], [4.44, 1.48, 15.16], [4.44, 1.48, 17.25], [5.92, 8.88, 17.25], [2.96, 0.0, 19.35], [4.44, 1.48, 19.35], [4.44, 1.48, 21.46], [2.97, 0.01, 21.45], [2.93, 8.86, 23.56], [4.45, 1.46, 23.69], [2.96, 2.96, 6.78], [4.44, 4.44, 6.77], [4.44, 4.44, 8.87], [2.96, 2.96, 8.89], [5.92, 5.92, 10.97], [4.44, 4.44, 10.98], [4.44, 4.44, 13.07], [2.96, 5.92, 13.07], [2.96, 2.96, 15.16], [4.44, 4.44, 15.16], [4.44, 4.44, 17.25], [5.92, 2.96, 17.25], [2.96, 2.96, 19.35], [4.44, 4.44, 19.35], [4.44, 4.44, 21.46], [2.98, 2.96, 21.47], [2.92, 2.96, 23.57], [4.45, 4.46, 23.69], [2.96, 5.92, 6.78], [4.44, 7.4, 6.77], [4.44, 7.4, 8.87], [2.96, 5.92, 8.89], [5.92, 8.88, 10.97], [4.44, 7.4, 10.98], [4.44, 7.4, 13.07], [2.96, 8.88, 13.07], [2.96, 5.92, 15.16], [4.44, 7.4, 15.16], [4.44, 7.4, 17.25], [5.92, 5.92, 17.25], [2.96, 5.91, 19.35], [4.44, 7.4, 19.35], [4.43, 7.4, 21.45], [2.97, 5.91, 21.44], [2.92, 5.94, 23.56], [4.43, 7.4, 23.56], [1.71, 7.41, 38.16], [0.07, 0.75, 38.17], [3.17, 0.75, 37.9], [4.54, 7.41, 37.91], [4.62, 0.75, 35.7], [3.09, 7.41, 35.71], [0.16, 7.41, 35.73], [1.62, 0.75, 35.73], [1.63, 7.41, 33.51], [0.16, 0.75, 33.51], [3.11, 0.75, 33.49], [4.6, 7.41, 33.49], [4.64, 0.75, 31.15], [3.13, 7.41, 31.28], [0.17, 7.41, 31.26], [1.63, 0.75, 31.22], [1.7, 7.41, 29.06], [0.06, 0.74, 28.58], [3.15, 0.75, 28.94], [4.62, 7.41, 29.06], [4.58, 1.2, 25.61], [3.31, 7.41, 26.66], [0.36, 7.41, 26.78], [1.74, 0.77, 26.57], [1.71, 2.97, 38.16], [0.07, 5.19, 38.17], [3.17, 5.19, 37.9], [4.54, 2.97, 37.91], [4.62, 5.19, 35.7], [3.09, 2.97, 35.71], [0.16, 2.97, 35.73], [1.62, 5.19, 35.73], [1.63, 2.97, 33.51], [0.16, 5.19, 33.51], [3.11, 5.19, 33.49], [4.6, 2.97, 33.49], [4.64, 5.2, 31.15], [3.12, 2.97, 31.29], [0.16, 2.97, 31.31], [1.63, 5.2, 31.22], [1.62, 2.97, 29.15], [0.05, 5.2, 28.57], [3.15, 5.2, 28.94], [4.65, 2.97, 29.11], [4.58, 4.73, 25.61], [3.11, 2.97, 27.05], [0.27, 2.97, 26.85], [1.74, 5.17, 26.57]], "largest_force_eV_per_A": 0.014}, "notes_on_the_results": {"warnings": ["The joined cell has rearranged, moving an atom of Li in LiGa by 1.4 Å, and another search could end elsewhere."]}, "run_times": ["structure search with the learned potential PET-MAD and D3 (156 atoms): 140 s on 16 vCPUs (Intel Xeon).", "r²SCAN+rVV10 potentials and edges of a bulk crystal in our DFT code (2 atoms): 6 s on 16 vCPUs (Intel Xeon).", "HSE06 band edges of a bulk crystal in our DFT code (2 atoms): 4 s on 16 vCPUs (AMD EPYC).", "r²SCAN+rVV10 relaxation of a slab in our DFT code, 3 runs (48 to 156 atoms): 82 to 570 s each on 16 vCPUs (Intel Xeon).", "r²SCAN+rVV10 single point of a slab in our DFT code, 3 runs (48 to 156 atoms): 48 to 457 s each on 16 vCPUs (AMD EPYC, Intel Xeon)."]}